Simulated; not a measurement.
{"formula": "MgSb2F12", "space_group": "C2", "property": "lattice thermal conductivity", "of": {"temperature_K": 600}, "method": {"name": "the phonons' Boltzmann equation with three-phonon, four-phonon and isotope scattering, and wave-like tunnelling between branches, on forces from r²SCAN+rVV10", "program": "The DFT code, phono3py 4.13 and FourPhonon 1.3, with our own scripts for the force constants", "known_error": "Our test against measurement left out runs that failed such a check."}, "notes": ["The crystal is taken as perfectly ordered, and any mixing of its elements on one kind of site, as in a solid solution, would usually lower the conductivity, and greatly if their masses differ widely.", "An element's sites are numbered in the order in which the structure lists them.", "Wavevectors q are in the reciprocal axes of the conventional cell.", "The values leave out spin–orbit coupling.", "The remaining notes are on the crystal's structure and ground state.", "The gap of a halide in r²SCAN+rVV10 is typically 25 to 35% too narrow, by our tests."], "caution": "Some of these results are doubtful; see the notes after them.", "values": {"conductivity_W_per_m_K": null}, "structure": {"cell": {"a": 4.894, "b": 8.456, "c": 9.285, "beta": 100.61}, "sites": [["Mg", "2a", 0, 0, 0], ["Sb", "4c", 0.0932, 0.6668, 0.2653], ["F", "4c", 0.0931, 0.8254, 0.8723], ["F", "4c", 0.1255, 0.5188, 0.872], ["F", "4c", 0.1487, 0.1558, 0.8724], ["F", "4c", 0.1986, 0.6712, 0.6326], ["F", "4c", 0.202, 0.3289, 0.6339], ["F", "4c", 0.2149, 0.0009, 0.6329]], "relaxed_in": "r²SCAN+rVV10", "starting_structure": "a guess, made by putting other elements into another crystal's structure, and relaxing or resizing it with learned potentials"}, "ground_state": {"method": "r²SCAN+rVV10", "program": "dft", "energy_above_hull_meV_per_atom": 9, "magnetic_order": "none"}, "notes_on_the_results": {"notes": ["The conductivity isn't settled, since much of the heat would pass by tunnelling between modes, which this method overestimates in a crystal of weakly bound layers, chains or molecules.", "The solution itself came to 1.07 W/(m K), as a mean over directions. That and the figures below may be far off, and count as no values. The force constants were fitted to the forces in 142 randomly displaced supercells, with Born charges found by perturbation theory with r²SCAN.", "By direction, the solution came to 1.31 W/(m K) along a, 1.25 along b and 0.68 along c, and its principal values are 0.66, 1.25 and 1.31. The lowest lies along the normal to a and b. The lowest isn't settled, since much of it is tunnelling between modes, which this method overestimates across weakly bound layers or chains.", "The heat capacity is 3.08 MJ/(m³ K). In displacements as large as classical thermal motion's, the cubic forces are 24% of the harmonic ones. The strongest bonds set that figure, which says little of a loosely held atom. Over all the modes, most of which carry little heat, the phonons' widths are on average 6.8% of their frequencies, and would be 4.1% without four-phonon scattering. Four-phonon collisions make 23% of the scattering of those that carry the heat.", "Half of the heat is carried by phonons below 50 cm⁻¹, and nine tenths below 221, in a spectrum that reaches 731 and whose widest gap runs from 415 to 495. Half is carried by free paths of over 4.6 nm, in modes that hold 1.2% of the heat capacity. Half is carried by phonons that are faster than 2.0 km/s, and half by those that live longer than 2.2 ps. These medians follow whichever modes still carry the heat, so more scattering can raise them.", "By frequency, in steps of 50 cm⁻¹ from zero, the shares of the heat are 50, 35, 2, 1, 3 and 4%, with 5% above 300. By branch, counted from the lowest at each wavevector, the first 6 carry 25, 27, 26, 3, 3 and 1%, and the other 39 together 15%.", "These are the 8 modes with the largest shares of the heat on this mesh of 550 wavevectors, each with its number of equivalent wavevectors, its frequency, speed and lifetime, and their joint share: branch 3 at q = (0, 1/5, 0), ×2, 29 cm⁻¹, 3.5 km/s, 6.9 ps, 2.3%; branch 3 at q = (1/11, 1/5, 0), ×4, 35 cm⁻¹, 3.4 km/s, 4.4 ps, 2.0%; branch 3 at q = (1/11, 0, 0), ×2, 23 cm⁻¹, 3.6 km/s, 7.7 ps, 1.9%; branch 2 at q = (1/11, 0, 0), ×2, 14 cm⁻¹, 2.3 km/s, 17 ps, 1.7%; branch 2 at q = (1/11, 1/5, 0), ×4, 24 cm⁻¹, 2.4 km/s, 6.3 ps, 1.4%; branch 3 at q = (0, 0, 1/5), ×2, 25 cm⁻¹, 3.2 km/s, 5.2 ps, 1.2%; branch 2 at q = (0, 1/5, 0), ×2, 18 cm⁻¹, 2.2 km/s, 8.9 ps, 1.1%; branch 2 at q = (0, 1/5, 1/5), ×4, 24 cm⁻¹, 2.2 km/s, 5.7 ps, 1.1%. The modes nearest Γ also stand for the longer waves that the mesh misses, so their shares, and those of the lowest frequencies, depend on the mesh. The four-phonon rates are sampled at random, so the lifetime and share of a mode that is scattered mostly that way can be far off.", "It would be 23% higher without four-phonon scattering, the same with one isotope of each element, and 1% lower by relaxation times, which treat every collision as resisting the flow. Tunnelling between modes gives 40% of it, or 0.43 W/(m K), which is left out of the shares of the heat above. Our own correction for the longest sound waves, which phono3py's mesh samples poorly, gives 7% of the conductivity. In grains of 100 nm, whose walls scatter every phonon, it is 1.03 W/(m K), or 96% as much. That includes 0.43 W/(m K) of tunnelling, which was calculated again with the walls' scattering added to the modes' widths. Of the heat in those grains, tunnelling aside, half is carried below 53 cm⁻¹ and nine tenths below 232, and the lowest three branches carry 76%. Tunnelling isn't calculated again for the mean values without four-phonon scattering and with one isotope of each element, but is held at 0.43 W/(m K).", "By the fitted force constants, the lowest optical mode at Γ is 66 cm⁻¹, moving the atoms mostly along b, with 52% of its kinetic energy on F (12% on F5 and 12% on F6) and 48% on Sb; and the lowest mode of the waves that double the cell, at q = (0, 0, 1/2), is 21 cm⁻¹, moving the atoms mostly along b, with 49% of its kinetic energy on Sb and 45% on F. Under 40 cm⁻¹ the fit can be off by tens of cm⁻¹, and can hide a weak instability. A mode can be low because its atoms are heavy, so these shares needn't show which atom is held most loosely.", "At 600 K its phonons are strongly damped. Heat then also shifts their frequencies, which is left out, and can change the value by a third or more.", "A separate calculation of its harmonic spectrum, by frozen waves, found no imaginary mode at its own wavevectors.", "The remaining notes are on the crystal's structure and ground state.", "The crystal's relaxation began in space group P1 with 15 atoms in the primitive cell, and ended within 0.03 Å of the higher symmetry of space group C2.", "The crystal lies 9 meV per atom above another structure of this formula, one built by analogy with a form of MnSb₂F₁₂, in space group P-1."]}, "run_times": {"this_property": ["Drawing of randomly displaced supercells: 3 s on 4 vCPUs (AMD EPYC).", "r²SCAN+rVV10 single point, 132 runs: from 4 s (45 atoms, 2×2×2 k-mesh) to 31 s (75 atoms, 2×2×2 k-mesh) on 16 vCPUs, summing to 18 min.", "r²SCAN+rVV10 single point, 14 runs (45 atoms, 6 k-points): 16 to 35 s each on 4 vCPUs (Intel Xeon), summing to 6.2 min.", "r²SCAN DFPT permittivity and Born charges with their ground state (15 atoms, 60 k-points, further k-points of its own for the field's response): 9 s on 16 vCPUs (AMD EPYC).", "phono3py and FourPhonon, phonon Boltzmann transport with three-phonon scattering and randomly sampled four-phonon processes, after a fit of force constants to given forces (15 atoms, 550 three-phonon q-points): 10 min on 16 vCPUs (Intel Xeon).", "Together these used 7.9 vCPU-hours."]}}